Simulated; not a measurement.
{"series": "Adsorption of N2 on the bare nonpolar faces of hexagonal semiconductors", "what_changes": "the compound", "about": "These values are gathered from the members' own records, and the series may have further members that aren't given here. A pair of members is compared in the methods that have both. The methods disagree on it if two put it in opposite orders, each by more than any stated margin, and it's otherwise too close to tell if one is within that margin. Signs are counted likewise. A percentage is null where the mean size is within the margin. Agreement between methods doesn't show that they're right.", "quantities": [{"quantity": "adsorption energy, in eV", "methods_and_checks": ["Plane-wave PAW DFT, with one adsorbate in a periodic slab's cell. A learned potential proposed the poses, r²SCAN+rVV10 relaxed the best, and the other functionals took its lowest structure, which they relaxed again on metals and left as it was elsewhere, so another form may be lower in them. Each value is for the lowest structure found in which the adsorbate stays whole, counted from the clean slab and the free adsorbate, and is negative for binding. A member that reacted in every start, or in effect in its lowest structure, is missing. Reactions weren't searched for and no barrier was calculated, so a member with no remark on a lower product may be only metastable too. Members can also differ in their cell, as each one's coverage shows, and unlike surfaces in their slab's thickness and in how fully they're ended."], "members": [{"member": "bare AlN(10-10)", "note": "1.1 per nm²; N bonded to the surface's Al at 2.13 Å; its class is unchecked against measurements", "r²SCAN+rVV10": -0.48, "rev-vdW-DF2": -0.41, "RPBE-D3": -0.37, "HSE06-D3": -0.46, "ωB97M-V": -0.4}, {"member": "bare GaN(10-10)", "note": "1.0 per nm²; N partly bonded to the surface's Ga at 2.44 Å; its class is unchecked against measurements", "r²SCAN+rVV10": -0.28, "rev-vdW-DF2": -0.2, "RPBE-D3": -0.17, "HSE06-D3": -0.27, "ωB97M-V": -0.27}, {"member": "bare wurtzite ZnO(10-10)", "note": "0.7 per nm²; N bonded to the surface's Zn at 2.32 Å", "r²SCAN+rVV10": -0.31, "rev-vdW-DF2": -0.22, "RPBE-D3": -0.19, "HSE06-D3": -0.27, "ωB97M-V": -0.28}], "agreement": {"margin": 0.05, "all methods": {"on_each_member's_sign": {"agree": 3, "disagree": 0}, "on_each_pair's_order": {"agree": 2, "disagree": 0, "too_close_to_tell": 1}}, "rev-vdW-DF2 against r²SCAN+rVV10": {"on_each_member's_sign": {"agree": 3, "disagree": 0}, "on_each_pair's_order": {"agree": 2, "disagree": 0, "too_close_to_tell": 1}, "mean_difference": 0.08, "mean_absolute_difference_as_percent_of_the_mean_size": 22.4, "mean_absolute_difference_in_changes_between_members_as_percent_of_their_mean_size": 10.0}, "RPBE-D3 against r²SCAN+rVV10": {"on_each_member's_sign": {"agree": 3, "disagree": 0}, "on_each_pair's_order": {"agree": 2, "disagree": 0, "too_close_to_tell": 1}, "mean_difference": 0.113, "mean_absolute_difference_as_percent_of_the_mean_size": 31.8, "mean_absolute_difference_in_changes_between_members_as_percent_of_their_mean_size": 5.0}, "HSE06-D3 against r²SCAN+rVV10": {"on_each_member's_sign": {"agree": 3, "disagree": 0}, "on_each_pair's_order": {"agree": 2, "disagree": 0, "too_close_to_tell": 1}, "mean_difference": 0.0233, "mean_absolute_difference_as_percent_of_the_mean_size": 6.5, "mean_absolute_difference_in_changes_between_members_as_percent_of_their_mean_size": 15.0}, "ωB97M-V against r²SCAN+rVV10": {"on_each_member's_sign": {"agree": 3, "disagree": 0}, "on_each_pair's_order": {"agree": 2, "disagree": 0, "too_close_to_tell": 1}, "mean_difference": 0.04, "mean_absolute_difference_as_percent_of_the_mean_size": 11.2, "mean_absolute_difference_in_changes_between_members_as_percent_of_their_mean_size": 35.0}}}]}